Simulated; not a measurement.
{"what": "One Ar atom of 25 eV hits bare TiN(100), along the normal, as an ion from a plasma would", "aimed_at": "point 1 of an evenly scattered sequence", "series": "Other records change one of the energy, the projectile, the angle, the aim and the surface.", "method": "Born–Oppenheimer dynamics on r²SCAN forces from plane-wave PAW DFT in VASP, at a cutoff of 400 eV, with the PAW files Ti_sv_GW, N_GW_new and Ar_GW, the Γ point, Gaussian smearing of 0.2 eV and no dipole correction. Our script moved the atoms by velocity Verlet, with a varying time step. The slab was relaxed in r²SCAN, to forces of 0.03 eV/Å, and starts at rest, with no thermal or zero-point motion. The Ar arrives as a neutral atom with 25 eV far from the surface, and stands for an ion that has been neutralised on its way in. The atoms at the slab's back are on weak springs, with friction and a mass of at least 16 daltons, so that they take up the shock as a deep solid would. Atoms over 5.3 Å to the side of the first contact have a weaker friction, which takes up what would have spread sideways, unless the projectile has touched them or they're off their sites. Spin-polarised states are tried as atoms come loose, but only for H and for those with two or more unpaired electrons when free, and not always for fast ones, which can be taken out from 1 Å beyond a bond's length. If a trial's state is lower, and the atom or group that gains the moment is loose, that gets the difference back as motion, having been pulled back by too high a state. Otherwise the difference is lost. Whatever comes clear of the slab is taken out of the cell, and its energy is corrected for the rest of its way by calculating it and the slab apart. The run ends 60 fs after the last atom had 1 eV or was on its way out, or at a limit of time or steps. It goes on for up to 510 fs after the hardest collision while a halogen, or a projectile heavier than He, is driven in and most of the energy is potential, since it may then rebound. If a bond has changed, an atom other than H is over 2 Å from its place, or the slab has gained or lost an atom, it's then relaxed with its back held, which is a sudden quench.", "surface": "The slab was cut from the bulk crystal, with 4 atomic layers. The lowest 2 are held at the bulk's places. For this impact it was repeated sideways, to 2.5 times the area and thickened by 2.1 Å of its crystal. The cell is Ti₁₀₀N₁₀₀, over 178 Å², and 8.5 Å thick. Here only 40 atoms count as its back, and the rest are free.", "known_errors": "This is one trajectory, and no yield or mean. The first collision changes smoothly with the aim and the energy, but what leaves and what damage stays can change wholly with a shift of a few tenths of an Å, as a real surface's vibrations would bring. The surface is undamaged, where one under a plasma is soon disordered. The electrons stay in their ground state, so an ion's neutralisation energy and any heating of the electrons are left out. Along the part of its path that lies no more than 1 Å outside the slab, Lindhard and Scharff's formula puts the projectile's loss to them at 0.3 eV (1% of its energy), which is only a rough guide for so slow an atom. The usual cells' sizes and frictions were tested with the learned potential NEP89 and a ZBL repulsion, on 780 impacts of Ar at 25 to 75 eV on 13 surfaces, against cells of about 800 to 1,500 atoms, which for the amorphous ones were wider but no deeper. The projectile's fate was the same in 97%, and the energy that it kept differed by a mean 0.4% of the impact's. Where either cell lost an atom off its top, both lost as many in about 70%. The counts of broken bonds differed by 28% of their mean. This sort of impact hasn't been checked against measurements.", "depths": "Depths count down from the host's top, which is the highest atom of its own elements in the slab at rest, outside any loose molecule, and are negative above that. Bonds are judged by distance.", "first_atoms_near_the_line_of_flight_in_r²SCAN": [{"atom": "N", "depth_Å": 0.0, "off_the_line_by_Å": 1.08, "bonded_to": "5 Ti", "its_shortest_bond_Å": 2.12, "Bader_charge_e": -1.77}, {"atom": "Ti", "depth_Å": 0.18, "off_the_line_by_Å": 1.12, "bonded_to": "5 N", "its_shortest_bond_Å": 1.99, "Bader_charge_e": 1.83}, {"atom": "Ti", "depth_Å": 2.18, "off_the_line_by_Å": 1.08, "bonded_to": "6 N", "its_shortest_bond_Å": 2.11, "Bader_charge_e": 1.76}, {"atom": "N", "depth_Å": 2.16, "off_the_line_by_Å": 1.12, "bonded_to": "6 Ti", "its_shortest_bond_Å": 1.99, "Bader_charge_e": -1.83}], "outcome_in_r²SCAN": "The Ar is reflected, and keeps 3.09 eV (12.3% of its energy). Nothing else leaves within 302 fs. No bond is left broken or new.", "the_trajectory_in_r²SCAN": {"fs": 302, "steps": 127, "the_projectile's_greatest_depth_Å": -0.67, "its_closest_approaches_Å": {"N": 1.83, "Ti": 1.68}, "what_came_clear": [{"what": "Ar", "through": "the top", "clear_after_fs": 174, "kinetic_energy_far_away_eV": 3.09, "degrees_from_the_normal": 17, "turned_by_degrees": 163, "cost_of_the_rest_of_its_way_when_taken_out_eV": 0.02}], "greatest_kinetic_energy_of_one_of_the_slab's_atoms_eV": {"Ti": {"in_the_trajectory": 6.97, "from_a_head-on_collision_of_two_free_atoms": 24.8}, "N": {"in_the_trajectory": 3.11, "from_a_head-on_collision_of_two_free_atoms": 19.22}}, "where_the_energy_is_at_the_end_eV": {"the_motion_of_all_that_left": 3.09, "the_motion_of_all_that_stayed": 7.85, "potential_energy": 6.25, "taken_up_by_friction": 7.56, "lost_by_the_total's_error": 0.24}, "some_steps": {"columns": ["fs", "the projectile's depth, Å", "its kinetic energy, eV", "its nearest atom, Å", "the slab's kinetic energy, eV", "the potential energy, eV"], "rows": [[1.2, -3.92, 25.03, "N 4.07", 0.0, -0.03], [7.1, -3.27, 25.01, "N 3.44", 0.0, -0.03], [13.0, -2.62, 24.8, "N 2.84", 0.0, 0.18], [19.0, -1.97, 23.23, "N 2.27", 0.05, 1.7], [25.5, -1.33, 15.89, "N 1.87", 1.02, 8.06], [30.4, -0.97, 6.91, "Ti 1.68", 4.3, 13.82], [38.5, -0.71, 1.77, "Ti 1.96", 10.4, 12.75], [65.5, -0.95, 1.43, "Ti 2.44", 6.61, 16.9], [88.0, -1.57, 2.22, "Ti 2.84", 5.58, 16.94], [107.6, -2.2, 2.62, "N 3.04", 7.7, 13.94], [140.7, -3.37, 3.04, "N 3.26", 10.62, 9.56], [158.7, -4.04, 3.09, "N 3.40", 10.27, 9.13], [199.2, null, null, null, 7.6, 10.61], [282.6, null, null, null, 7.54, 7.42]]}}, "the_hardest_collision": {"about": "The step with the greatest force on the projectile, before anything had left. Its potential energy counts from the slab at rest and the projectile far away, and is a single point in each method on r²SCAN's structures. ", "fs": 30.4, "depth_Å": -0.97, "nearest_atom": "Ti", "distance_Å": 1.68, "r²SCAN_force_eV_per_Å": 31.5, "the_projectile's_kinetic_energy_eV": 6.91, "potential_energy_eV": {"r²SCAN": 13.83, "r²SCAN+rVV10": 13.61, "PBEsol": 12.86, "RPBE": 14.45}, "the_methods'_spread": "1.59 eV, which is 6% of the impact's energy", "potential_energy_in_tests_eV": {"r²SCAN with a cutoff of 600 eV": 13.78}}, "starting_structure": {"about": "36 atoms at and beneath the first contact, relaxed in r²SCAN. All places are in Cartesian Å, with x and y from the aim, and z from the host's top. The line of flight crosses x = y = 0 at z = 1.98.", "cell": [[12.673, 4.224, 0.0], [-4.224, 12.673, 0.0], [0.0, 0.0, 22.5]], "atoms": ["N -1.04 -0.31 0.00", "N 1.08 1.80 0.00", "N 1.08 -2.43 0.00", "N 3.19 -0.31 0.00", "N -3.15 1.80 0.00", "N -3.15 -2.43 0.00", "N -1.04 3.91 0.00", "N -1.04 -4.54 0.00", "Ti 1.08 -0.31 -0.18", "Ti -1.04 1.80 -0.18", "Ti -1.04 -2.43 -0.18", "Ti -3.15 -0.31 -0.18", "Ti 3.19 1.80 -0.18", "Ti 3.19 -2.43 -0.18", "Ti 1.08 3.91 -0.18", "Ti 1.08 -4.54 -0.18", "Ti -3.15 3.91 -0.18", "N 1.08 -0.31 -2.16", "N -1.04 1.80 -2.16", "N -1.04 -2.43 -2.16", "N -3.15 -0.31 -2.16", "N 3.19 1.80 -2.16", "N 3.19 -2.43 -2.16", "N 1.08 3.91 -2.16", "Ti -1.04 -0.31 -2.18", "Ti 1.08 1.80 -2.18", "Ti 1.08 -2.43 -2.18", "Ti 3.19 -0.31 -2.18", "Ti -3.15 1.80 -2.18", "Ti -3.15 -2.43 -2.18", "Ti -1.04 3.91 -2.18", "Ti 1.08 -0.31 -4.26", "Ti -1.04 1.80 -4.26", "Ti -1.04 -2.43 -4.26", "N -1.04 -0.31 -4.28", "N 1.08 1.80 -4.28"]}, "run_times": ["r²SCAN relaxation in VASP, 2 runs (200 atoms): 3,911 to 8,617 s each on 32 vCPUs (AMD EPYC).", "single points of a free atom or molecule in VASP, in several spin states (r²SCAN), 2 runs (1 atoms): 32 to 34 s each on 16 vCPUs (AMD EPYC, Intel Xeon).", "a leg of a r²SCAN trajectory in VASP, 4 runs (201 atoms): 10,964 to 12,481 s each on 32 vCPUs (AMD EPYC).", "single points in VASP (r²SCAN, r²SCAN+rVV10, PBEsol, RPBE), 2 runs (200 to 201 atoms): 2,138 to 2,329 s each on 32 vCPUs (AMD EPYC).", "single points of a free atom or molecule in VASP, in several spin states (r²SCAN, r²SCAN+rVV10, PBEsol, RPBE) (1 atoms): 54 s on 16 vCPUs (AMD EPYC).", "r²SCAN single point in VASP, with Bader's charges by critic2 (200 atoms): 1,158 s on 32 vCPUs (AMD EPYC).", "single point in VASP (r²SCAN), 2 runs (200 to 201 atoms): 1,623 to 2,185 s each on 32 vCPUs (AMD EPYC, Intel Xeon)."]}